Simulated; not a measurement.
{"series": "Diffusion of Pd along grain boundaries of Rh (fcc)", "what_changes": "the boundary", "about": "These values are gathered from the members' own records, and the series may have further members that aren't given here. A pair of members is compared in the methods that have both. The methods disagree on it if two put it in opposite orders, each by more than any stated margin, and it's otherwise too close to tell if one is within that margin. Signs are counted likewise. A percentage is null where the mean size is within the margin. Agreement between methods doesn't show that they're right.", "quantities": [{"quantity": "activation energy in the easiest direction, in eV", "methods_and_checks": ["r²SCAN forms and saddles in the DFT code, from a learned potential's search, with the other methods as single points on those structures, scaled to their own lattices. They're at 0 K, with one defect in a small periodic cell. Each activation energy counts from the lowest state in its own cell, so a boundary that binds the mover can have a higher one than the crystal and still carry more. H, B, C, N and O were made to travel only as interstitials. This sort missed its lab check, of activation energies in metals. Differences between guests in one metal were off by 0.41 eV, or 148% of their measured size. Differences between metals' self-diffusion were off by 0.50 eV, or 54% of their measured size. Most guests' measurements are of the triple product, which includes segregation, and were compared with the route's top over the guest in the perfect crystal. The median of three of our higher-energy boundaries stood for a polycrystal. Each was taken in its easiest direction, though a real polycrystal needs the harder ones too."], "members": [{"member": "Σ11 (113)[1-10] symmetric tilt boundary", "r²SCAN": 2.42, "PBEsol": 2.66, "RPBE": 2.24}, {"member": "Σ5 (210)[001] symmetric tilt boundary", "r²SCAN": 2.38, "PBEsol": 2.56, "RPBE": 2.2}, {"member": "Σ5 (310)[001] symmetric tilt boundary", "note": "For Pd as an interstitial, or on a site beside an interstitial Rh atom, at the boundary: its highest hop along [001] moves 7 atoms at once, by 9.8 Å in all, in a cell only 9.7 Å wide, so its barrier may depend on that width.", "r²SCAN": 1.71, "PBEsol": 1.74, "RPBE": 1.55}], "agreement": {"margin": 0.05, "all methods": {"on_each_member's_sign": {"agree": 3, "disagree": 0}, "on_each_pair's_order": {"agree": 2, "disagree": 0, "too_close_to_tell": 1}}, "PBEsol against r²SCAN": {"on_each_member's_sign": {"agree": 3, "disagree": 0}, "on_each_pair's_order": {"agree": 2, "disagree": 0, "too_close_to_tell": 1}, "mean_difference": 0.15, "mean_absolute_difference_as_percent_of_the_mean_size": 6.9, "mean_absolute_difference_in_changes_between_members_as_percent_of_their_mean_size": 29.6}, "RPBE against r²SCAN": {"on_each_member's_sign": {"agree": 3, "disagree": 0}, "on_each_pair's_order": {"agree": 2, "disagree": 0, "too_close_to_tell": 1}, "mean_difference": -0.173, "mean_absolute_difference_as_percent_of_the_mean_size": 8.0, "mean_absolute_difference_in_changes_between_members_as_percent_of_their_mean_size": 2.8}}}, {"quantity": "segregation energy of the lowest state, in eV (negative where it's bound)", "methods_and_checks": ["r²SCAN forms and saddles in the DFT code, from a learned potential's search, with the other methods as single points on those structures, scaled to their own lattices. They're at 0 K, with one defect in a small periodic cell. Each activation energy counts from the lowest state in its own cell, so a boundary that binds the mover can have a higher one than the crystal and still carry more. H, B, C, N and O were made to travel only as interstitials. This sort missed its lab check, of activation energies in metals. Differences between guests in one metal were off by 0.41 eV, or 148% of their measured size. Differences between metals' self-diffusion were off by 0.50 eV, or 54% of their measured size. Most guests' measurements are of the triple product, which includes segregation, and were compared with the route's top over the guest in the perfect crystal. The median of three of our higher-energy boundaries stood for a polycrystal. Each was taken in its easiest direction, though a real polycrystal needs the harder ones too."], "members": [{"member": "Σ11 (113)[1-10] symmetric tilt boundary", "r²SCAN": -0.17, "PBEsol": -0.16, "RPBE": -0.16}, {"member": "Σ5 (210)[001] symmetric tilt boundary", "r²SCAN": -0.42, "PBEsol": -0.4, "RPBE": -0.4}, {"member": "Σ5 (310)[001] symmetric tilt boundary", "note": "For Pd as an interstitial, or on a site beside an interstitial Rh atom, at the boundary: its highest hop along [001] moves 7 atoms at once, by 9.8 Å in all, in a cell only 9.7 Å wide, so its barrier may depend on that width.", "r²SCAN": -0.38, "PBEsol": -0.36, "RPBE": -0.36}], "agreement": {"margin": 0.05, "all methods": {"on_each_member's_sign": {"agree": 3, "disagree": 0}, "on_each_pair's_order": {"agree": 2, "disagree": 0, "too_close_to_tell": 1}}, "PBEsol against r²SCAN": {"on_each_member's_sign": {"agree": 3, "disagree": 0}, "on_each_pair's_order": {"agree": 2, "disagree": 0, "too_close_to_tell": 1}, "mean_difference": 0.0167, "mean_absolute_difference_as_percent_of_the_mean_size": 5.2, "mean_absolute_difference_in_changes_between_members_as_percent_of_their_mean_size": 4.0}, "RPBE against r²SCAN": {"on_each_member's_sign": {"agree": 3, "disagree": 0}, "on_each_pair's_order": {"agree": 2, "disagree": 0, "too_close_to_tell": 1}, "mean_difference": 0.0167, "mean_absolute_difference_as_percent_of_the_mean_size": 5.2, "mean_absolute_difference_in_changes_between_members_as_percent_of_their_mean_size": 4.0}}}, {"quantity": "activation energy in the easiest direction less the perfect crystal's, in eV", "methods_and_checks": ["r²SCAN forms and saddles in the DFT code, from a learned potential's search, with the other methods as single points on those structures, scaled to their own lattices. They're at 0 K, with one defect in a small periodic cell. Each activation energy counts from the lowest state in its own cell, so a boundary that binds the mover can have a higher one than the crystal and still carry more. H, B, C, N and O were made to travel only as interstitials. This sort missed its lab check, of activation energies in metals. Differences between guests in one metal were off by 0.41 eV, or 148% of their measured size. Differences between metals' self-diffusion were off by 0.50 eV, or 54% of their measured size. Most guests' measurements are of the triple product, which includes segregation, and were compared with the route's top over the guest in the perfect crystal. The median of three of our higher-energy boundaries stood for a polycrystal. Each was taken in its easiest direction, though a real polycrystal needs the harder ones too."], "members": [{"member": "Σ11 (113)[1-10] symmetric tilt boundary", "r²SCAN": -1.15, "PBEsol": -1.28, "RPBE": -1.07}, {"member": "Σ5 (210)[001] symmetric tilt boundary", "r²SCAN": -1.18, "PBEsol": -1.38, "RPBE": -1.11}, {"member": "Σ5 (310)[001] symmetric tilt boundary", "note": "For Pd as an interstitial, or on a site beside an interstitial Rh atom, at the boundary: its highest hop along [001] moves 7 atoms at once, by 9.8 Å in all, in a cell only 9.7 Å wide, so its barrier may depend on that width.", "r²SCAN": -1.85, "PBEsol": -2.2, "RPBE": -1.76}], "agreement": {"margin": 0.05, "all methods": {"on_each_member's_sign": {"agree": 3, "disagree": 0}, "on_each_pair's_order": {"agree": 2, "disagree": 0, "too_close_to_tell": 1}}, "PBEsol against r²SCAN": {"on_each_member's_sign": {"agree": 3, "disagree": 0}, "on_each_pair's_order": {"agree": 2, "disagree": 0, "too_close_to_tell": 1}, "mean_difference": -0.227, "mean_absolute_difference_as_percent_of_the_mean_size": 16.3, "mean_absolute_difference_in_changes_between_members_as_percent_of_their_mean_size": 31.4}, "RPBE against r²SCAN": {"on_each_member's_sign": {"agree": 3, "disagree": 0}, "on_each_pair's_order": {"agree": 2, "disagree": 0, "too_close_to_tell": 1}, "mean_difference": 0.08, "mean_absolute_difference_as_percent_of_the_mean_size": 5.7, "mean_absolute_difference_in_changes_between_members_as_percent_of_their_mean_size": 2.9}}}, {"quantity": "activation energy of that mover's dilute flux in the easiest direction less the perfect crystal's, in eV (with the segregation energy counted)", "methods_and_checks": ["r²SCAN forms and saddles in the DFT code, from a learned potential's search, with the other methods as single points on those structures, scaled to their own lattices. They're at 0 K, with one defect in a small periodic cell. Each activation energy counts from the lowest state in its own cell, so a boundary that binds the mover can have a higher one than the crystal and still carry more. H, B, C, N and O were made to travel only as interstitials. This sort missed its lab check, of activation energies in metals. Differences between guests in one metal were off by 0.41 eV, or 148% of their measured size. Differences between metals' self-diffusion were off by 0.50 eV, or 54% of their measured size. Most guests' measurements are of the triple product, which includes segregation, and were compared with the route's top over the guest in the perfect crystal. The median of three of our higher-energy boundaries stood for a polycrystal. Each was taken in its easiest direction, though a real polycrystal needs the harder ones too."], "members": [{"member": "Σ11 (113)[1-10] symmetric tilt boundary", "r²SCAN": -1.31, "PBEsol": -1.44, "RPBE": -1.23}, {"member": "Σ5 (210)[001] symmetric tilt boundary", "r²SCAN": -1.6, "PBEsol": -1.78, "RPBE": -1.51}, {"member": "Σ5 (310)[001] symmetric tilt boundary", "note": "For Pd as an interstitial, or on a site beside an interstitial Rh atom, at the boundary: its highest hop along [001] moves 7 atoms at once, by 9.8 Å in all, in a cell only 9.7 Å wide, so its barrier may depend on that width.", "r²SCAN": -2.23, "PBEsol": -2.56, "RPBE": -2.11}], "agreement": {"margin": 0.05, "all methods": {"on_each_member's_sign": {"agree": 3, "disagree": 0}, "on_each_pair's_order": {"agree": 3, "disagree": 0}}, "PBEsol against r²SCAN": {"on_each_member's_sign": {"agree": 3, "disagree": 0}, "on_each_pair's_order": {"agree": 3, "disagree": 0}, "mean_difference": -0.213, "mean_absolute_difference_as_percent_of_the_mean_size": 12.5, "mean_absolute_difference_in_changes_between_members_as_percent_of_their_mean_size": 21.7}, "RPBE against r²SCAN": {"on_each_member's_sign": {"agree": 3, "disagree": 0}, "on_each_pair's_order": {"agree": 3, "disagree": 0}, "mean_difference": 0.0967, "mean_absolute_difference_as_percent_of_the_mean_size": 5.6, "mean_absolute_difference_in_changes_between_members_as_percent_of_their_mean_size": 4.3}}}]}